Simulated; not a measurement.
{"series": "Adsorption of H2S on the H-ended close-packed faces of group IV", "what_changes": "the crystal", "about": "These values are gathered from the members' own records, and the series may have further members that aren't given here. A pair of members is compared in the methods that have both. The methods disagree on it if two put it in opposite orders, each by more than any stated margin, and it's otherwise too close to tell if one is within that margin. Signs are counted likewise. A percentage is null where the mean size is within the margin. Agreement between methods doesn't show that they're right.", "quantities": [{"quantity": "adsorption energy, in eV", "methods_and_checks": ["Plane-wave PAW DFT, with one adsorbate in a periodic slab's cell. A learned potential proposed the poses, r²SCAN+rVV10 relaxed the best, and the other functionals took its lowest structure, which they relaxed again on metals and left as it was elsewhere, so another form may be lower in them. Each value is for the lowest structure found in which the adsorbate stays whole, counted from the clean slab and the free adsorbate, and is negative for binding. A member that reacted in every start, or in effect in its lowest structure, is missing. Reactions weren't searched for and no barrier was calculated, so a member with no remark on a lower product may be only metastable too. Members can also differ in their cell, as each one's coverage shows, and unlike surfaces in their slab's thickness and in how fully they're ended."], "members": [{"member": "diamond(111), with one H on each top C atom", "note": "1.1 per nm²; no bond to the surface; its class is unchecked against measurements", "r²SCAN+rVV10": -0.15, "rev-vdW-DF2": -0.14, "RPBE-D3": -0.15, "HSE06-D3": -0.18, "ωB97M-V": -0.17}, {"member": "4H-SiC(000-1), with one H on each top C atom", "note": "1.0 per nm²; no bond to the surface; its class is unchecked against measurements", "r²SCAN+rVV10": -0.15, "rev-vdW-DF2": -0.15, "RPBE-D3": -0.2, "HSE06-D3": -0.22, "ωB97M-V": -0.17}, {"member": "4H-SiC(0001), with one H on each top Si atom", "note": "1.0 per nm²; no bond to the surface; its class is unchecked against measurements", "r²SCAN+rVV10": -0.11, "rev-vdW-DF2": -0.12, "RPBE-D3": -0.15, "HSE06-D3": -0.18, "ωB97M-V": -0.14}, {"member": "Si(111), with one H on each top Si atom", "note": "0.9 per nm²; no bond to the surface; its class is unchecked against measurements", "r²SCAN+rVV10": -0.12, "rev-vdW-DF2": -0.13, "RPBE-D3": -0.14, "HSE06-D3": -0.18, "ωB97M-V": -0.14}, {"member": "Ge(111), with one H on each top Ge atom", "note": "0.8 per nm²; no bond to the surface; its class is unchecked against measurements", "r²SCAN+rVV10": -0.12, "rev-vdW-DF2": -0.12, "RPBE-D3": -0.15, "HSE06-D3": -0.19, "ωB97M-V": -0.14}], "agreement": {"margin": 0.05, "all methods": {"on_each_member's_sign": {"agree": 5, "disagree": 0}, "on_each_pair's_order": {"agree": 0, "disagree": 0, "too_close_to_tell": 10}}, "rev-vdW-DF2 against r²SCAN+rVV10": {"on_each_member's_sign": {"agree": 5, "disagree": 0}, "on_each_pair's_order": {"agree": 0, "disagree": 0, "too_close_to_tell": 10}, "mean_difference": -0.002, "mean_absolute_difference_as_percent_of_the_mean_size": 4.6, "mean_absolute_difference_in_changes_between_members_as_percent_of_their_mean_size": null}, "RPBE-D3 against r²SCAN+rVV10": {"on_each_member's_sign": {"agree": 5, "disagree": 0}, "on_each_pair's_order": {"agree": 0, "disagree": 0, "too_close_to_tell": 10}, "mean_difference": -0.028, "mean_absolute_difference_as_percent_of_the_mean_size": 21.5, "mean_absolute_difference_in_changes_between_members_as_percent_of_their_mean_size": null}, "HSE06-D3 against r²SCAN+rVV10": {"on_each_member's_sign": {"agree": 5, "disagree": 0}, "on_each_pair's_order": {"agree": 0, "disagree": 0, "too_close_to_tell": 10}, "mean_difference": -0.06, "mean_absolute_difference_as_percent_of_the_mean_size": 46.2, "mean_absolute_difference_in_changes_between_members_as_percent_of_their_mean_size": null}, "ωB97M-V against r²SCAN+rVV10": {"on_each_member's_sign": {"agree": 5, "disagree": 0}, "on_each_pair's_order": {"agree": 0, "disagree": 0, "too_close_to_tell": 10}, "mean_difference": -0.022, "mean_absolute_difference_as_percent_of_the_mean_size": 16.9, "mean_absolute_difference_in_changes_between_members_as_percent_of_their_mean_size": null}}}]}